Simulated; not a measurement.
{"formula": "Lu15ScO24", "space_group": "C2", "property": "orbital make-up of the electronic states", "method": {"name": "r²SCAN, with Löwdin's projections of the states", "program": "our DFT code", "known_error": "In our tests on 61 crystals, our DFT code and VASP agreed within 0.05 eV on a centre and 1 point on a share nine times in ten, but another choice of orbitals often changes a share by 10 to 60% of itself, and typically moves a centre by 0.1 eV, or by 0.3 for an early metal's d and 0.7 for a metal's p."}, "notes": ["Our DFT code projects the states on free atoms' orbitals, made orthogonal by Löwdin's method, and our own script averages over energy, so counts and shares are approximate.", "A shell's centre is the mean energy of the middle 80% of its filled states, over all its element's atoms, and its marks are the means around their 10% and 90% points. Its count includes its share of the bonds, so a formally empty shell has one too.", "What a shell has below the lowest energy that is counted, as in the 2s bands of N, O and F, is left out, so its count can be short.", "Energies are from the valence-band top, and states are counted down to −12 eV. A shell may have gaps between its marks, so its centre is a mean and needn't be a level. Weight in a distant band can pull a mark far out, and the centre too.", "The shares of the highest filled and the lowest empty state are means over any states that are degenerate with them. Those within 0.3 eV can differ, since a flatter band nearby can outweigh that state.", "The d shells of Lu and Sc are wide enough to take in part of the neighbours' states, so their weight in the filled states can be too high.", "r²SCAN puts Lu's filled 4f levels too high, so their centre is too shallow, and their share of the highest filled states can be too high.", "These states are calculated without spin–orbit coupling, which would split Lu 4f.", "The remaining notes are on the crystal's structure and ground state.", "The gap in r²SCAN is typically 20 to 30% too narrow, by our tests."], "caution": "Some of these results are doubtful; see the notes after them.", "values": {"filled_shells": {"Lu 5d": {"electrons_per_atom": 1.2, "centre_eV": -2.64, "lower_mark_eV": -3.7, "upper_mark_eV": -1.1}, "Lu 4f": {"electrons_per_atom": 14.0, "centre_eV": -1.63, "lower_mark_eV": -2.2, "upper_mark_eV": -1.1}, "Sc 3d": {"electrons_per_atom": 1.2, "centre_eV": -2.45, "lower_mark_eV": -3.6, "upper_mark_eV": -1.0}, "O 2p": {"electrons_per_atom": 4.9, "centre_eV": -2.1, "lower_mark_eV": -3.5, "upper_mark_eV": -0.5}}, "shares_within_0.3_eV_of_the_valence_band_top_percent": {"O 2p": 70, "Lu 4f": 26, "Lu 5d": 2, "the rest": 2}, "shares_within_0.3_eV_of_the_conduction_band_bottom_percent": {"Lu 5d": 18, "O 2p": 7, "Sc 3d": 1, "the rest": 72}, "shares_of_the_highest_filled_state_percent": {"O 2p": 73, "Lu 4f": 25, "Lu 5d": 1, "the rest": 2}, "shares_of_the_lowest_empty_state_percent": {"Lu 5d": 16, "O 2p": 5, "Sc 3d": 1, "the rest": 78}}, "structure": {"cell": {"a": 14.585, "b": 10.322, "c": 10.327, "beta": 134.9}, "sites": [["Lu", "2a", 0, -0.0006, 0], ["Lu", "2a", 0, 0.5, 0], ["Lu", "2b", 0, 0.0658, 0.5], ["Lu", "4c", 0.0004, 0.7814, 0.7491], ["Lu", "4c", 0.0014, 0.2846, 0.75], ["Lu", "4c", 0.2157, 0.5337, 0.4672], ["Lu", "4c", 0.2178, 0.0324, 0.9685], ["Lu", "4c", 0.2488, 0.2844, 0.7155], ["Lu", "4c", 0.249, 0.7815, 0.781], ["Sc", "2b", 0, 0.5666, 0.5], ["O", "4c", 0.0938, 0.4173, 0.4893], ["O", "4c", 0.0978, 0.1533, 0.9892], ["O", "4c", 0.0979, 0.6531, 0.2063], ["O", "4c", 0.0978, 0.9123, 0.706], ["O", "4c", 0.1269, 0.6364, 0.7748], ["O", "4c", 0.1298, 0.1429, 0.4767], ["O", "4c", 0.1302, 0.4245, 0.9788], ["O", "4c", 0.1303, 0.9246, 0.2834], ["O", "4c", 0.1376, 0.6837, 0.5202], ["O", "4c", 0.1416, 0.8794, 0.0211], ["O", "4c", 0.1427, 0.1847, 0.7629], ["O", "4c", 0.1426, 0.3797, 0.2645]], "relaxed_in": "r²SCAN", "starting_structure": "a guess, made by putting other elements into another crystal's structure, and relaxing or resizing it with learned potentials"}, "ground_state": {"method": "r²SCAN", "program": "our DFT code", "energy_above_hull_meV_per_atom": 4, "magnetic_order": "none"}, "notes_on_the_results": {"notes": ["The rest of the states lies in shells that aren't named, such as most elements' outer s, or in no orbital, as between the atoms. At the conduction-band bottom it is so large that the named shells are a poor description. Most metals' empty p shells aren't projected on, so their neighbours' counts and shares take in part of that weight."]}, "run_times": {"this_property": ["Our DFT code, r²SCAN single point with density of states (40 atoms, 4×4×4 k-mesh, 8×8×8 k-mesh for the density of states): 17 min on 16 vCPUs (AMD EPYC)."]}}